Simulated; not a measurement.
{"formula": "Sc2Ir12P7", "space_group": "P-6", "property": "orbital make-up of the electronic states", "method": {"name": "r²SCAN, with Löwdin's projections of the states", "program": "our DFT code", "known_error": "In our tests on 61 crystals, our DFT code and VASP agreed within 0.05 eV on a centre and 1 point on a share nine times in ten, but another choice of orbitals often changes a share by 10 to 60% of itself, and typically moves a centre by 0.1 eV, or by 0.3 for an early metal's d and 0.7 for a metal's p."}, "notes": ["Our DFT code projects the states on free atoms' orbitals, made orthogonal by Löwdin's method, and our own script averages over energy, so counts and shares are approximate.", "A shell's centre is the mean energy of the middle 80% of its filled states, over all its element's atoms, and its marks are the means around their 10% and 90% points. Its count includes its share of the bonds, so a formally empty shell has one too.", "Energies are from the Fermi level, and states are counted down to −12 eV, or −17 for Sc 3d and P 3p. A shell may have gaps between its marks, so its centre is a mean and needn't be a level. Weight in a distant band can pull a mark far out, and the centre too.", "Densities of states are of both spins, and are converged to about 5%, except beside narrow peaks and in dips. Those at the Fermi level are averaged over about 0.1 eV, so beside a steep edge they take in its tail.", "The rest of the states lies in shells that aren't named, such as most elements' outer s, or in no orbital, as between the atoms. Most metals' empty p shells aren't projected on, so their neighbours' counts and shares take in part of that weight.", "The d shell of Sc is wide enough to take in part of the neighbours' states, so its weight in the filled states and at the Fermi level can be too high.", "These states are calculated without spin–orbit coupling, which would split Ir 5d."], "values": {"filled_shells": {"Sc 3d": {"electrons_per_atom": 1.9, "centre_eV": -3.06, "lower_mark_eV": -8.0, "upper_mark_eV": -0.7}, "Ir 5d": {"electrons_per_atom": 7.9, "centre_eV": -3.88, "lower_mark_eV": -7.1, "upper_mark_eV": -1.5}, "P 3p": {"electrons_per_atom": 3.4, "centre_eV": -6.49, "lower_mark_eV": -8.6, "upper_mark_eV": -2.5}}, "states_at_the_fermi_level_per_eV_per_atom": 0.46, "mean_states_per_eV_per_atom_in_ranges_from_the_fermi_level": {"−1.5 to 0 eV": 0.36, "−0.3 to 0 eV": 0.5, "0 to 0.3 eV": 0.44, "0 to 1.5 eV": 0.44}, "shares_at_the_fermi_level_percent": {"Ir 5d": 69, "P 3p": 13, "Sc 3d": 9, "the rest": 10}, "states_at_the_fermi_level_per_eV_per_atom_of_its_element": {"Sc 3d": 0.43, "Ir 5d": 0.56, "P 3p": 0.17}}, "structure": {"cell": {"a": 9.614, "c": 3.818}, "sites": [["Sc", "1a", 0, 0, 0], ["Sc", "1d", "1/3", "2/3", 0.5], ["Ir", "3j", 0.1292, 0.4063, 0], ["Ir", "3j", 0.4, 0.2269, 0], ["Ir", "3k", 0.0487, 0.7956, 0.5], ["Ir", "3k", 0.5066, 0.0568, 0.5], ["P", "1e", "2/3", "1/3", 0], ["P", "3j", 0.0784, 0.6134, 0], ["P", "3k", 0.2584, 0.0487, 0.5]], "relaxed_in": "r²SCAN", "starting_structure": "a guess, made by putting other elements into another crystal's structure, and relaxing or resizing it with learned potentials"}, "ground_state": {"method": "r²SCAN", "program": "our DFT code", "energy_above_hull_meV_per_atom": 60, "magnetic_order": "none"}, "notes_on_the_results": {"notes": ["Within 1.5 eV of the Fermi level the density of states, per eV and atom and averaged over about 0.1 eV, is highest (0.78) at +1.30 eV. Within 1.5 eV of the Fermi level it is lowest (0.16) at −0.65 eV."]}, "run_times": {"this_property": ["Our DFT code, r²SCAN single point with density of states (21 atoms, 225 k-points, 1,088-point k-mesh for the density of states): 2.5 min on 16 vCPUs (Intel Xeon)."]}}